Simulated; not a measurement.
{"formula": "Na2Si3P3", "space_group": "C2/m", "property": "effective masses", "method": {"name": "r²SCAN without spin–orbit coupling or phonons, as the bare bands' conductivity masses, averaged over each edge's carriers at 300 K", "program": "The DFT code and BoltzTraP2 26.3.1", "known_error": "In our tests against HSE06 with spin–orbit coupling, r²SCAN's mean masses were 8% off for the electrons of 12 semiconductors and 13% off for the holes of nine, which were mostly too light."}, "notes": ["A carrier's mass is the harmonic mean over directions.", "The distance to the next band is the least at one k-point, among the states within 0.1 eV of the edge.", "Values are capped at 50 mₑ. A heavier mass is only rough, and the interpolation's noise can make it far too light.", "Coordinates of k are in the reciprocal axes of the conventional cell.", "The remaining notes are on the crystal's structure and ground state.", "The gap in r²SCAN is typically 20 to 30% too narrow, by our tests."], "values": {"electron_mass_mₑ": 0.98, "electron_masses_by_direction_mₑ": {"along b": 0.44, "at 10° from [101]": 2.0, "at 15° from [10−1]": 3.8}, "electron_density_of_states_mass_mₑ": 2.8, "effective_density_of_conduction_states_at_300_K_per_cm3": 1.1e+20, "conduction_bottom_at": "near k = (1, 0.37, 0)", "distance_to_the_next_conduction_band_eV": 0.01, "hole_mass_mₑ": 0.73, "hole_masses_by_direction_mₑ": {"along a": 0.29, "along b": 1.4, "normal to the ab plane": "over 50"}, "hole_density_of_states_mass_mₑ": 2.6, "effective_density_of_valence_states_at_300_K_per_cm3": 1.1e+20, "valence_top_at": "near k = (1, 0.08, 0)", "distance_to_the_next_valence_band_eV": 0.04}, "structure": {"cell": {"a": 17.398, "b": 3.526, "c": 11.176, "beta": 93.9}, "sites": [["Na", "4i", 0.148, 0, 0.0408], ["Na", "4i", 0.1679, 0, 0.3578], ["Si", "4i", 0.0076, 0, 0.2182], ["Si", "4i", 0.0433, 0, 0.5854], ["Si", "4i", 0.3308, 0, 0.2384], ["P", "4i", 0.2455, 0, 0.8038], ["P", "4i", 0.3756, 0, 0.4363], ["P", "4i", 0.438, 0, 0.1365]], "relaxed_in": "r²SCAN", "starting_structure": "a guess, made by putting other elements into another crystal's structure, and relaxing or resizing it with learned potentials"}, "ground_state": {"method": "r²SCAN", "program": "dft", "energy_above_hull_meV_per_atom": 0, "magnetic_order": "none"}, "notes_on_the_results": {"notes": ["Holes, whose edge lies at a point near k = (1, 0.08, 0): 0.29 mₑ along a, 1.42 along b and 58 normal to the ab plane, with a harmonic mean of 0.73. Their density-of-states mass, with all bands and valleys, is 2.63 mₑ. At the edge's own wavevector, the next band lies 0.06 eV lower. Among the states within 0.1 eV of the edge, that vertical distance falls to about 0.04 eV."]}, "run_times": {"this_property": ["r²SCAN single point with band energies, 6 runs (16 atoms, 48 k-points): from 9 s (bands at 54 k-points) to 33 s (bands at 320 k-points) on 16 vCPUs (Intel Xeon), summing to 1.8 min.", "r²SCAN single point with band energies (16 atoms, 48 k-points, bands at 1 k-point): 11 s on 4 vCPUs (Intel Xeon).", "BoltzTraP2, band interpolation and Boltzmann transport (16 atoms, 4 bands, 796 irreducible k-points): 24 s on 4 vCPUs (AMD EPYC).", "Together these used 31 vCPU-minutes."]}}